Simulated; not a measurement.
{"formula": "Fr3TiTe3", "space_group": "C2/m", "property": "orbital make-up of the electronic states", "method": {"name": "r²SCAN+rVV10, with Löwdin's projections of the states", "program": "our DFT code", "known_error": "In our tests on 61 crystals, our DFT code and VASP agreed within 0.05 eV on a centre and 1 point on a share nine times in ten, but another choice of orbitals often changes a share by 10 to 60% of itself, and typically moves a centre by 0.1 eV, or by 0.3 for an early metal's d and 0.7 for a metal's p."}, "notes": ["Our DFT code projects the states on free atoms' orbitals, made orthogonal by Löwdin's method, and our own script averages over energy, so counts and shares are approximate.", "A shell's centre is the mean energy of the middle 80% of its filled states, over all its element's atoms, and its marks are the means around their 10% and 90% points. Its count includes its share of the bonds, so a formally empty shell has one too.", "Energies are from the valence-band top, and states are counted down to −17 eV. A shell may have gaps between its marks, so its centre is a mean and needn't be a level. Weight in a distant band can pull a mark far out, and the centre too.", "The shares of the highest filled and the lowest empty state are means over any states that are degenerate with them. Those within 0.3 eV can differ, since a flatter band nearby can outweigh that state.", "The rest of the states lies in shells that aren't named, such as most elements' outer s, or in no orbital, as between the atoms. Most metals' empty p shells aren't projected on, so their neighbours' counts and shares take in part of that weight.", "These states are calculated without spin–orbit coupling, which would split Te 5p.", "The remaining notes are on the crystal's structure and ground state.", "Nearly all the compounds of Fr from which the hull is built are copies of like elements' compounds, so a missing competing phase is likelier than usual.", "Without a U, the gap in r²SCAN+rVV10 of a compound with moments on an open d shell can be several times too narrow.", "r²SCAN+rVV10 can choose the wrong magnetic order, or give one to a crystal that really has none."], "values": {"filled_shells": {"Ti 3d": {"electrons_per_atom": 2.8, "centre_eV": -1.73, "lower_mark_eV": -4.1, "upper_mark_eV": 0.0}, "Te 5s": {"electrons_per_atom": 1.8, "centre_eV": -10.96, "lower_mark_eV": -11.4, "upper_mark_eV": -9.9}, "Te 5p": {"electrons_per_atom": 5.0, "centre_eV": -2.29, "lower_mark_eV": -3.3, "upper_mark_eV": -1.5}}, "shares_within_0.3_eV_of_the_valence_band_top_percent": {"Ti 3d": 84, "Te 5p": 8, "the rest": 7}, "shares_within_0.3_eV_of_the_conduction_band_bottom_percent": {"Ti 3d": 74, "Te 5p": 12, "Te 5s": 1, "the rest": 13}, "shares_of_the_highest_filled_state_percent": {"Ti 3d": 84, "Te 5p": 9, "Te 5s": 1, "the rest": 6}, "shares_of_the_lowest_empty_state_percent": {"Ti 3d": 54, "Te 5p": 11, "Te 5s": 2, "the rest": 33}}, "structure": {"cell": {"a": 9.83, "b": 14.213, "c": 9.767, "beta": 107.99}, "sites": [["Fr", "4g", 0, 0.1596, 0], ["Fr", "4h", 0, 0.3018, 0.5], ["Fr", "4i", 0.3875, 0, 0.134], ["Ti", "4i", 0.1337, 0, 0.6378], ["Te", "4i", 0.1424, 0, 0.3651], ["Te", "8j", 0.2307, 0.3499, 0.2234]], "relaxed_in": "r²SCAN+rVV10", "starting_structure": "a guess, made by putting other elements into another crystal's structure, with its cell estimated from like compounds, by learned potentials and a fit to DFT's volumes"}, "ground_state": {"method": "r²SCAN+rVV10", "program": "our DFT code", "energy_above_hull_meV_per_atom": 0, "magnetic_order": "antiferromagnetic"}, "run_times": {"this_property": ["Our DFT code, r²SCAN+rVV10 single point with density of states (14 atoms, 4×4×4 k-mesh, 294-point k-mesh for the density of states, spin-polarised): 15 min on 16 vCPUs (Intel Xeon)."]}}